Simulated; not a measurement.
{"formula": "Zr3Ni2Ga6", "space_group": "Pmmn", "property": "magnetic ground state among collinear orders", "method": {"name": "r²SCAN", "program": "dft", "known_error": "On metals of V to Ni other than oxides and halides in our tests, it told rightly whether a magnet has a net moment or is an antiferromagnet in 82 of 96, made strong magnets' net moments 14% too large on average, and gave moments to 13 of 22 that have no magnetic order. Its competing phases and elements may have used any of our builds. Put on one zero, their energies agreed within 0.13 meV per atom in nine of ten, but about one magnetic run in fifty ended in another state."}, "notes": ["The moments are spins alone, and a site's is that within a sphere whose radius is about 0.4 of its atom's shortest bond.", "A label such as Zr2 counts that element's sites, in the structure's order.", "Plain r²SCAN's moments in the antiferromagnetic metals that we tested were about right where the measured ones are large, but 1 to 2 μB too high where those are about 2 μB or less. Plain r²SCAN also gives moments, small or large, to many metals that have no magnetic order."], "caution": "Some of these results are doubtful; see the notes after them.", "values": {"magnetic_order": "antiferromagnetic", "kind_of_order_is_decided_in_this_method": false, "net_moment_μB_per_formula_unit": 0.0, "site_moments_μB": {"Zr2": [0.03, -0.03], "Ni": [0.25, -0.25]}, "list_of_orders": [{"order": "the ground state's order (spins opposed in all of the Ni–Ni pairs at 4.31 Å and none at 7.63 Å)", "energy_meV_per_magnetic_atom": -1.8}, {"order": "spins opposed in half of the Ni–Ni pairs at 4.31 Å and none at 7.63 Å", "energy_meV_per_magnetic_atom": -1.1}, {"order": "spins opposed in all of the Ni–Ni pairs at 4.31 Å and all at 7.63 Å", "energy_meV_per_magnetic_atom": -0.4}, {"order": "parallel spins", "energy_meV_per_magnetic_atom": 0}]}, "structure": {"origin_choice": 2, "cell": {"a": 5.359, "b": 8.621, "c": 7.634}, "sites": [["Zr", "2a", 0.25, 0.25, 0.2345], ["Zr", "4e", 0.25, 0.5343, 0.648], ["Ni", "4c", 0, 0, 0], ["Ga", "2a", 0.25, 0.25, 0.8777], ["Ga", "2b", 0.25, 0.75, 0.9345], ["Ga", "4e", 0.25, 0.5658, 0.2534], ["Ga", "4f", 0.0106, 0.25, 0.556]], "relaxed_in": "r²SCAN", "starting_structure": "a guess, made by putting other elements into another crystal's structure, and relaxing or resizing it with learned potentials"}, "ground_state": {"method": "r²SCAN", "program": "dft", "energy_above_hull_meV_per_atom": 63}, "notes_on_the_results": {"notes": ["By their coarse meshes of k-points, the list's energies can be several meV off.", "The magnetic order is undecided, since the lowest states are too close to rank with confidence. One of them has a net moment of 0.6 μB per formula unit, and the values are for another. Spins are parallel out to 2.68 Å, and opposed in all of the Ni–Ni pairs at 4.31 Å and in all at 5.08 Å. The spins form alternating (010) layers, 4.3 Å apart. DFT often gives a metal weak moments that the real one lacks, so this one's may not be real.", "This is the lowest state found from 22 collinear starts. The list's distances and energies, per Ni, are from rougher runs with fewer k-points, on the structure relaxed from parallel spins. With the full k-points, and relaxed only where that promised a gain, this state lies 1.4 meV per Ni below parallel spins. Relaxing this order promised next to no gain, so its structure is the one to which the parallel start relaxed. The list leaves out further states, from +0.1 up."]}}